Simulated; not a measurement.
{"material": "amorphous Ge₂₃Si₁₆As₇Se₂₉.₇S₂₄.₃", "family": "chalcogenide glasses", "design": {"Ge": 23, "As": 7, "Sb": 0, "Si": 16, "Ga": 0, "chalcogens": {"Se": 55, "S": 45}}, "nominal_atomic_percent": {"Ge": 23, "Si": 16, "As": 7, "Se": 29.7, "S": 24.3}, "method": "One small cell of this glass, which a learned potential quenched from the melt. r²SCAN-D3 in the DFT code relaxed the atoms without spin, in a cell whose volume the potential had set, and HSE06 was run on the result. A gap lies between a cell's highest filled and lowest empty levels at Γ. The gap without tail states leaves about four orbitals per hundred atoms out of each band. The formation energy is from the elements' crystals, with no correction. The quench is many orders of magnitude faster than any real melt's, and the glass has no hydrogen or pores, so a deposited film may be denser or lighter. This composition may crystallise or unmix when it is really melted. In tests r²SCAN-D3 lowered the potential's resting cells by 20 to 75 meV/atom, so the potential's structures are approximate.", "check_against_measurements": "None of these values has been checked against measurements.", "atoms_in_the_cell": {"As": 6, "Ge": 19, "S": 20, "Se": 24, "Si": 13}, "shows_crystalline_order": false, "formation_energy_ev_per_atom": -0.298, "r2scan_gap_ev": 0.915, "r2scan_gap_without_tail_states_ev": 1.826, "hse06_gap_ev": 1.285, "hse06_gap_without_tail_states_ev": 2.301, "relaxation": {"converged": true, "steps": 29, "energy_change_ev": -2.284, "largest_force_left_ev_per_angstrom": 0.051}, "structure_from_the_learned_potential": {"cubic_cell_side_angstrom": 13.246, "positions_angstrom": {"As": [[5.793, 11.588, 8.048], [10.631, 0.291, 3.544], [8.608, 11.112, 1.55], [12.472, 0.372, 1.877], [11.595, 2.275, 6.748], [10.303, 11.058, 3.396]], "Ge": [[7.999, 8.736, 1.385], [8.918, 7.619, 3.346], [11.325, 0.627, 8.639], [6.529, 0.942, 1.403], [1.972, 10.307, 0.538], [2.064, 7.839, 3.222], [3.451, 3.114, 10.085], [6.736, 12.12, 2.901], [1.05, 1.018, 3.44], [6.198, 0.321, 6.571], [8.851, 5.788, 11.266], [12.394, 11.135, 2.095], [0.55, 0.755, 10.022], [7.507, 9.095, 8.666], [4.338, 11.272, 3.428], [1.456, 3.195, 4.568], [7.735, 2.022, 7.619], [7.449, 12.248, 9.734], [9.325, 3.362, 0.289]], "S": [[1.248, 10.667, 7.511], [12.12, 9.891, 0.206], [11.557, 8.809, 7.537], [4.377, 10.865, 1.019], [8.93, 6.113, 7.537], [13.164, 4.87, 4.479], [0.898, 7.961, 9.882], [12.763, 6.558, 13.233], [12.288, 5.542, 7.987], [4.201, 1.029, 5.71], [6.151, 7.834, 0.456], [1.466, 7.147, 6.583], [0.883, 0.381, 12.312], [10.573, 4.345, 1.92], [3.174, 0.608, 2.529], [0.725, 12.962, 5.287], [11.018, 12.007, 6.993], [5.78, 6.56, 6.778], [3.433, 3.881, 3.728], [12.6, 10.988, 10.109]], "Se": [[2.632, 7.829, 0.688], [0.894, 3.3, 10.461], [5.831, 12.89, 11.366], [7.688, 12.493, 5.057], [7.938, 5.56, 4.002], [1.252, 10.285, 3.026], [9.442, 7.879, 12.883], [7.464, 4.626, 12.945], [4.529, 8.613, 3.713], [6.464, 2.534, 3.23], [8.78, 10.404, 10.271], [3.104, 10.544, 10.73], [1.783, 3.381, 6.945], [0.78, 3.537, 1.076], [11.076, 3.543, 11.878], [3.785, 2.52, 12.458], [6.543, 3.665, 8.965], [6.725, 7.095, 10.254], [8.29, 8.871, 5.283], [9.361, 2.719, 5.996], [8.895, 1.091, 0.688], [11.311, 7.684, 3.092], [8.928, 0.948, 9.496], [2.938, 0.727, 8.97]], "Si": [[12.065, 4.58, 0.416], [6.993, 5.804, 8.373], [12.427, 10.677, 7.99], [1.22, 10.058, 9.553], [11.941, 0.232, 5.54], [4.282, 12.302, 9.775], [1.536, 2.38, 12.481], [13.165, 7.469, 8.032], [7.719, 6.776, 5.91], [4.341, 1.949, 3.783], [11.389, 7.97, 0.839], [4.57, 8.772, 1.444], [0.526, 5.229, 6.482]]}}, "structure_relaxed_by_dft": {"cubic_cell_side_angstrom": 13.246, "positions_angstrom": {"As": [[5.927, 11.798, 7.964], [10.592, 0.122, 3.644], [8.763, 10.901, 1.728], [12.426, 0.189, 1.932], [11.426, 2.317, 6.82], [10.372, 10.824, 3.654]], "Ge": [[8.12, 8.542, 1.316], [8.665, 7.348, 3.366], [11.014, 0.799, 8.865], [6.5, 0.566, 1.437], [2.008, 10.574, 0.606], [1.901, 7.852, 2.918], [3.559, 3.079, 9.941], [6.867, 11.836, 3.071], [1.032, 0.867, 3.454], [6.355, 0.508, 6.347], [8.165, 4.975, 11.175], [12.381, 10.931, 2.247], [0.626, 0.898, 9.795], [7.909, 9.835, 8.327], [4.479, 11.07, 3.573], [1.454, 3.143, 4.443], [7.425, 2.703, 7.267], [7.502, 12.647, 9.671], [9.374, 2.963, 0.428]], "S": [[1.426, 10.644, 7.442], [12.244, 9.671, 0.324], [11.719, 8.842, 7.468], [4.388, 10.916, 1.121], [8.569, 6.233, 7.882], [13.207, 4.82, 4.332], [1.16, 7.916, 9.741], [12.764, 6.327, 0.195], [12.408, 5.613, 7.917], [4.209, 0.603, 5.53], [6.196, 7.993, 0.271], [1.514, 7.164, 6.332], [0.817, 0.453, 12.061], [10.664, 3.929, 2.064], [3.056, 0.576, 2.434], [0.748, 13.05, 5.461], [11.119, 12.08, 7.203], [5.511, 6.56, 6.869], [3.483, 3.757, 3.733], [12.882, 11.019, 10.089]], "Se": [[2.637, 8.049, 0.378], [0.968, 3.455, 10.38], [5.914, 12.963, 11.42], [7.893, 12.291, 5.205], [7.936, 5.3, 4.27], [1.333, 10.358, 3.172], [9.49, 7.611, 12.843], [7.36, 4.106, 0.009], [4.4, 8.315, 3.537], [6.467, 2.234, 3.273], [9.163, 11.099, 10.145], [3.344, 10.496, 10.701], [1.708, 3.318, 6.837], [0.92, 3.461, 0.999], [11.038, 3.331, 11.973], [3.844, 2.541, 12.341], [5.898, 5.143, 10.295], [6.566, 8.531, 9.905], [8.054, 8.684, 5.227], [9.297, 2.492, 5.735], [8.931, 0.694, 0.664], [11.077, 7.604, 3.139], [8.556, 1.553, 9.213], [3.083, 0.647, 8.856]], "Si": [[12.073, 4.295, 0.513], [6.607, 6.627, 8.722], [12.591, 10.703, 7.994], [1.474, 10.035, 9.506], [11.923, 0.28, 5.67], [4.446, 12.351, 9.776], [1.607, 2.403, 12.327], [0.107, 7.517, 7.908], [7.496, 6.636, 6.068], [4.327, 1.795, 3.762], [11.354, 7.778, 0.876], [4.579, 8.796, 1.325], [0.569, 5.22, 6.349]]}}, "run_times": ["a learned potential's quench at 0.5 K/ps in LAMMPS, 4 melts to a run, 4 runs (399 to 400 atoms): 4,728 to 6,853 s each on 4 vCPUs (AMD EPYC, Intel Xeon).", "a learned potential's quench of 6 small cells in LAMMPS (82 atoms): 358 s on 4 vCPUs (AMD EPYC).", "r²SCAN-D3 relaxation, 6 runs (77 to 83 atoms): 83 to 392 s each on 16 vCPUs (AMD EPYC, Intel Xeon).", "r²SCAN-D3 single point, 6 runs (77 to 83 atoms): 11 to 19 s each on 16 vCPUs (AMD EPYC, Intel Xeon).", "HSE06 single point, 6 runs (77 to 83 atoms): 22 to 50 s each on 16 vCPUs (AMD EPYC, Intel Xeon)."]}